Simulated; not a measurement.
{"title": "Ordered monolayers of R–PO(OH)₂ (R = 11-hydroxyundecyl) on bare monoclinic HfO₂(001)", "method": "Plane-wave PAW DFT in VASP 6.6.1, at 0 K with no vibrations. rev-vdW-DF2 relaxed the structures, and r²SCAN+rVV10, optB88-vdW and BEEF-vdW are single points on those. The three vdW-DFs use VASP's recommended PAW datasets at 500 eV, and r²SCAN+rVV10 harder ones at 600 eV. The single points have real-space projectors, a dipole correction and on a metal a finer mesh of k-points than the relaxations. Smearing is Gaussian, of 0.15 eV on a metal and otherwise 0.03, and energies are extrapolated to none. At each density, rigid molecules with extended chains were packed from random starts, the learned potential PET-MAD-S with D3 relaxed and varied the best of those, and DFT relaxed the lowest few. The free molecule is the lowest of up to four conformers, with its chain extended. A second search on the potential began from the lowest arrangements of the heads and their protons that it had found with ethyl tails.", "known_errors": "This kind of calculation missed our marks against measured monolayers, each of which was compared at its measured density, or else at the one with the lowest energy per molecule. For 33 layers the change of work function was off by 0.5 to 0.6 eV (69 to 87%, by the functional), mostly too negative, which is about as poor as guessing one value. Only 8 of those were measured from a clean face, and there rev-vdW-DF2 was off by 0.4 eV (56%). The tilts of 22 were off by 23° (109%), mostly too large. The thicknesses of 13 were off by 18%, and the densities of 18 by 19%, both mostly too small. The energies are unchecked. A second, harder search of 55 random layers found a packing over 0.1 eV lower for 3 of them, by up to 0.3 eV (16%). It moved their changes of work function, which depend strongly on the packing, by about 0.14 eV (12%) on average, and by up to 1.6 eV. Finer k-points moved 16 layers' energies by at most 0.02 eV (0.3% on average). The layer is a perfect crystal with at most three molecules in its cell, on a flat face. So small a cell can space the heads unevenly, which overstates a layer's crowding. A real layer has disordered chains, domains and pinholes, and may rebuild the face, as thiolates do on Cu, Ag and Au by binding adatoms. The search started from the stated form of the head, with acidic protons free to move, so another form may be lower. No barrier to forming the layer, or to its falling apart, was calculated. The energies leave out the entropy that a gas loses on binding, and any solvent, so they don't by themselves say which density forms. ", "face": {"name": "bare monoclinic HfO₂(001)", "made": "The slab was cut from the bulk crystal, with 4 trilayers, of which the lowest is held. Its back is bare and relaxed. It keeps the lattice constants of r²SCAN+rVV10, and was relaxed again in each layer's own cell.", "reference": "In some cells the clean face takes another form, which in rev-vdW-DF2 lowers its energy by 0.26 eV per nm², and changes its work function by +0.32 eV. The energies and changes of work function all count from that form, whose gain per area and vacuum level are from runs in one such cell."}, "molecule": {"formula": "C₁₁H₂₅O₄P", "smiles": "OP(=O)(O)CCCCCCCCCCCO", "R": "11-hydroxyundecyl"}, "equation": "R–PO(OH)₂ → RPO₃H* + H*", "notation": "* marks what is on the face, and a negative energy is downhill from the clean face and the gas. The H* is on one of the face's anions. A tilt is from the face's normal, and the thickness runs from the clean face's highest atom to each molecule's highest, both other than H, and is averaged over the cell's molecules. The change of work function is that of the vacuum level over the face, against that under the slab. It leaves out band bending.", "layers": [{"molecules_per_nm²": 3.79, "area_per_molecule_Å²": 26.4, "molecules_in_the_cell": 1, "k_points": "3×3", "energy_of_the_equation_per_molecule_eV": {"rev-vdW-DF2": -4.29, "r²SCAN+rVV10": -4.69, "optB88-vdW": -4.85, "BEEF-vdW": -3.32}, "energy_per_area_in_rev-vdW-DF2_eV_per_nm²": -16.3, "change_of_work_function_eV": {"rev-vdW-DF2": -1.83, "r²SCAN+rVV10": -1.86, "optB88-vdW": -1.84, "BEEF-vdW": -1.79}, "tilt_of_each_tail_degrees": [49], "thickness_Å": 11.7, "gauche_bonds_within_the_cell's_tails": 0, "each_molecule's_bonds_to_the_face_Å": ["O–Hf 2.17, O–Hf 2.24, O–Hf 2.44"], "packings_relaxed_with_the_potential": 240, "DFT's_other_packings_above_it_eV_per_molecule": [0.03, 0.12, 0.4], "notes_on_the_results": {"doubts": ["One of the face's O has moved by 0.8 Å under the layer, and the values include that change of the face."]}}, {"molecules_per_nm²": 2.53, "area_per_molecule_Å²": 39.6, "molecules_in_the_cell": 2, "k_points": "2×3", "energy_of_the_equation_per_molecule_eV": {"rev-vdW-DF2": -4.48, "r²SCAN+rVV10": -4.99, "optB88-vdW": -5.0, "BEEF-vdW": -3.47}, "energy_per_area_in_rev-vdW-DF2_eV_per_nm²": -11.3, "change_of_work_function_eV": {"rev-vdW-DF2": -1.79, "r²SCAN+rVV10": -1.82, "optB88-vdW": -1.79, "BEEF-vdW": -1.72}, "tilt_of_each_tail_degrees": [67, 65], "thickness_Å": 8.8, "gauche_bonds_within_the_cell's_tails": 0, "each_molecule's_bonds_to_the_face_Å": ["O–Hf 2.12, O–Hf 2.16, O–Hf 2.32, O–Hf 2.35", "O–Hf 2.22, O–Hf 2.22, O–Hf 2.28, O–Hf 2.31"], "packings_relaxed_with_the_potential": 459, "DFT's_other_packings_above_it_eV_per_molecule": [0.01, 0.12, 0.5], "notes_on_the_results": {"doubts": ["Protons moved as it relaxed. In each cell the molecules have given 4 to the face, where by the equation they give 2. The values are of the relaxed structure.", "One of the face's O has moved by 2.8 Å under the layer, and the values include that change of the face."]}}], "between_the_densities": {"molecules_per_nm²_with_the_lowest_energy_per_molecule": {"rev-vdW-DF2": 2.53, "r²SCAN+rVV10": 2.53, "optB88-vdW": 2.53, "BEEF-vdW": 2.53}, "one_density_is_within_0.05_eV_of_the_lowest_in_every_method": true, "energy_of_each_added_molecule_eV": {"from 2.53 to 3.79 per nm²": {"rev-vdW-DF2": -3.9, "r²SCAN+rVV10": -4.1, "optB88-vdW": -4.6, "BEEF-vdW": -3.0}}, "note": "An added molecule's energy is a small difference between two layers, which magnifies their errors several times."}, "structure_of_one_layer": {"molecules_per_nm²": 3.79, "cell_Å": [[5.089, 0.0, 0.0], [0.0, 5.184, 0.0], [0.0, 0.0, 48.0]], "atoms_Å": ["O 4.04 3.69 1.00 held", "O 1.29 1.03 1.26 held", "Hf 2.81 4.95 1.89 held", "Hf 0.11 2.40 2.10 held", "O 1.55 3.67 2.67 held", "O 3.63 1.30 3.00 held", "O 3.94 3.97 3.57", "O 0.87 1.61 4.00", "Hf 2.48 2.81 4.46", "Hf 4.75 0.22 4.83", "O 1.25 4.18 5.28", "O 3.18 1.30 5.75", "O 3.61 3.85 6.15", "O 0.43 0.96 6.69", "Hf 2.08 4.96 7.10", "Hf 4.31 2.37 7.47", "O 0.85 3.55 7.92", "O 2.75 1.31 8.38", "O 3.19 3.96 8.79", "O -0.01 1.60 9.33", "Hf 1.66 2.74 9.73", "Hf 3.94 0.17 10.16", "O 0.50 4.21 10.58", "O 2.13 1.00 10.87", "O -0.67 1.28 11.96", "P -1.28 2.60 12.46", "O -2.03 3.42 11.35", "O -0.12 3.54 12.98", "C -2.32 2.35 13.89", "C -2.67 3.67 14.60", "C -3.66 3.49 15.74", "C -4.20 4.82 16.28", "C -5.18 4.65 17.44", "C -5.73 5.98 17.96", "C -6.70 5.82 19.13", "C -7.27 7.15 19.62", "C -8.24 7.02 20.80", "C -8.80 8.37 21.24", "C -9.83 8.25 22.36", "O -10.50 9.49 22.64", "H 0.33 3.93 12.15", "H -1.78 1.66 14.57", "H -3.23 1.84 13.54", "H -3.09 4.38 13.87", "H -1.74 4.14 14.98", "H -4.51 2.87 15.39", "H -3.19 2.92 16.57", "H -4.69 5.35 15.44", "H -3.35 5.46 16.59", "H -6.01 4.00 17.13", "H -4.67 4.12 18.27", "H -4.89 6.64 18.26", "H -6.24 6.51 17.12", "H -7.54 5.16 18.82", "H -6.20 5.30 19.96", "H -6.44 7.82 19.91", "H -7.79 7.66 18.78", "H -9.07 6.35 20.51", "H -7.72 6.52 21.64", "H -9.29 8.87 20.38", "H -7.98 9.03 21.57", "H -9.37 7.84 23.27", "H -10.64 7.56 22.06", "H -9.82 10.13 22.94", "H 1.43 0.26 10.86"]}, "run_times": ["rev-vdW-DF2 relaxation of a molecule in VASP, with the learned potential PET-MAD-S choosing the steps, 4 runs (41 atoms): 391 to 635 s each on 32 vCPUs (AMD EPYC).", "single points of a molecule in VASP, in rev-vdW-DF2, optB88-vdW, BEEF-vdW (41 atoms): 490 s on 32 vCPUs (AMD EPYC).", "single points of a molecule in VASP, in r²SCAN+rVV10 (41 atoms): 431 s on 32 vCPUs (AMD EPYC).", "search over packings with the learned potential PET-MAD-S and D3, 11 runs (37 to 65 atoms): 171 to 542 s each on 16 vCPUs (AMD EPYC, Intel Xeon).", "rev-vdW-DF2 relaxation in VASP, with the learned potential PET-MAD-S choosing the steps, 10 runs (65 to 154 atoms): 278 to 2,956 s each on 32 vCPUs (AMD EPYC).", "rev-vdW-DF2 relaxation in VASP, with the learned potential PET-MAD-S choosing the steps, 2 runs (24 atoms): 178 to 496 s each on 16 vCPUs (AMD EPYC).", "single points in VASP, in rev-vdW-DF2, optB88-vdW, BEEF-vdW, 3 runs (65 to 154 atoms): 602 to 1,367 s each on 32 vCPUs (AMD EPYC).", "single points in VASP, in r²SCAN+rVV10, 4 runs (24 to 154 atoms): 299 to 2,153 s each on 32 vCPUs (AMD EPYC).", "single points in VASP, in rev-vdW-DF2, with spin, 2 runs (65 to 154 atoms): 257 to 1,565 s each on 32 vCPUs (AMD EPYC).", "single points in VASP, in rev-vdW-DF2, optB88-vdW, BEEF-vdW (24 atoms): 341 s on 16 vCPUs (AMD EPYC).", "search over packings with the learned potential PET-MAD-S and D3, 11 runs (98 to 154 atoms): 724 to 2,321 s each on 32 vCPUs (AMD EPYC, Intel Xeon)."]}